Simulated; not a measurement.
{"material": "R-3m RbNdSe₂(10-14) on I-42d CdSnAs₂(110)", "family": "junctions of semiconductors and insulators", "design": {"substrate": "CdSnAs2", "film": "RbNdSe2", "fit": 1}, "method": "One abrupt interface between two stoichiometric slabs in vacuum, at 0 K, with the film strained to the substrate. Indices are on the axes of each space group's standard setting. Each crystal was relaxed beforehand in r²SCAN+rVV10 in VASP. The learned potential PET-MAD ranked its faces and endings, and with D3 chose the arrangement, and but for magnetic metals and some other magnets set the film's thinning and inner displacements and each slab's far face, which DFT holds as they are. r²SCAN+rVV10 in our DFT code (PAW, 480 eV, dipole correction) relaxed up to 6 Å on each side of the interface, and the same atoms of each slab alone, for up to three pairs of endings. The values are those of the pair with the highest work of separation less the cost of its two cuts, which is the potential's less what the bare slabs gain in DFT. Band edges are those of the unstrained bulk crystals in HSE06, plus any spin–orbit shift from r²SCAN in VASP, lined up by the atoms' potentials in each slab's middle, and followed to the interface along any field there.", "check_against_measurements": {"summary": "The valence offsets were compared with published measurements on 103 pairs, whatever face was measured, and the conduction offsets on 40, many of them derived from measured gaps. They were 0.91 and 0.93 eV off (root mean square). Half of the valence offsets were within 0.38 eV, but 19 missed by over 1 eV, and the worst by 3.9 eV. Sorted afterwards, those with a face that is said to be made neutral by a partly filled plane, or with a warning of a field, did no better than predicting no change, and those with a gap of over 6 eV were about 1.2 eV off. The work and the dipole are unchecked. About a fifth of the library was added after this comparison: most of its magnets, ordered alloys and semimetals, every crystal of over 24 atoms, and those with Pr, Nd or a noble gas.", "properties": {"valence offset": {"bar": "missed, with a mean error in a change of 0.92 eV, against a bar of 0.35 and 1.76 for predicting no change", "least_change_taken_as_resolved": "0.95 eV"}, "conduction offset": {"bar": "missed, with a mean error in a change of 0.70 eV, against a bar of 0.35 and 1.42 for predicting no change", "least_change_taken_as_resolved": "0.95 eV"}}}, "known_limit": "Our DFT code often warns that a k-mesh, which is shifted off Γ, lacks the crystal's symmetry. For 107 bulk crystals with that warning, the HSE06 gaps were within 0.1 eV of VASP's. Its effect on the slabs is untested.", "warnings": ["The 4f electrons of Nd are held in the core, as for a trivalent atom, by pslibrary's PAW files with an added f projector that was set by agreement with VASP.", "In real RbNdSe₂, 4f levels can lie inside this gap, which may then be narrower, and neither code has them.", "Nothing tests how far the two crystals would react in time, or whether this interface could be grown. Other faces, endings or oxygen contents can give very different values."], "caution": "Some of these results are doubtful; see the notes after them.", "substrate": {"formula": "CdSnAs2", "space_group": "I-42d", "lattice_lengths_A": [6.121, 6.121, 11.989], "face": "(110)", "cells_in_the_ending": 1, "outer_planes_before_relaxing": "CdSnAs₂, CdSnAs₂ at 2.2 Å", "on_the_relaxed_bare_face": "each element's outermost atom lies at a depth of 0.0 Å for As, 0.9 Å for Cd and 0.9 Å for Sn", "hse06_gap_eV": 0.19, "r2scan_rvv10_gap_without_spin_orbit_coupling_eV": 0.05, "spin_orbit_coupling_included": true, "bare_ionisation_energy_eV": 5.1, "bare_electron_affinity_eV": 4.91}, "film": {"formula": "RbNdSe2", "space_group": "R-3m", "lattice_lengths_A": [4.344, 4.344, 23.773], "face": "(10-14)", "cells_in_the_ending": 1, "outer_planes_before_relaxing": "RbNdSe, Se at 0.4 Å", "on_the_relaxed_bare_face": "each element's outermost atom lies at a depth of 0.0 Å for Rb, 0.0 Å for Se and 0.5 Å for Nd", "note": "The lattice lengths are the unstrained crystal's, and the bare levels the strained film's.", "hse06_gap_eV": 2.51, "r2scan_rvv10_gap_without_spin_orbit_coupling_eV": 2.18, "spin_orbit_coupling_included": true, "bare_ionisation_energy_eV": 4.81, "bare_electron_affinity_eV": 2.3}, "fit": "4 cells of RbNdSe₂(10-14) on 3 of CdSnAs₂(110), with [1-210] along [1-10], in 155.7 Å² and 228 atoms; the film is strained by −0.4% and −4.1% in the plane and +1.3% along its normal", "values": {"valence_offset_eV": -0.77, "conduction_offset_eV": 1.54, "work_of_separation_J_per_m2": 0.54, "shortest_distance_across_A": 2.68, "interface_dipole_eV": -1.07, "alignment": "straddling (type I), with the lower conduction edge in CdSnAs₂ and the higher valence edge in CdSnAs₂"}, "standard_errors": {}, "definitions": {"valence_offset_eV": "The film's valence edge less the substrate's.", "conduction_offset_eV": "The film's conduction edge less the substrate's.", "work_of_separation_J_per_m2": "The energy to part the interface into two relaxed slabs, with the film still strained.", "shortest_distance_across_A": "The shortest distance between an atom of the substrate and one of the film.", "interface_dipole_eV": "How far joining raises the film's levels against the substrate's, from where a common vacuum level puts them."}, "search": ["the learned potential PET-MAD, with D3's dispersion, relaxed 32 placings, and has a work of separation of 0.57 J/m² for this one", "CdSnAs₂ ends, before relaxing and in one cell of its face, in CdSnAs₂, CdSnAs₂ at 2.2 Å", "RbNdSe₂ ends, before relaxing and in one cell of its face, in RbNdSe, Se at 0.4 Å", "the potential has no spin, and was given La in place of Nd"], "other_endings": [], "bonding": "shortest distance across 2.68 Å (Se–Sn, the film's atom first); contacts within 1.17 times their covalent radii and 0.7 Å of both atoms' shortest: Se–Sn 1.3 per nm² at 2.68–2.73 Å, Se–Cd 1.3 per nm² at 2.83–3.02 Å, Nd–As 2.6 per nm² at 3.02–3.19 Å, Rb–As 2.6 per nm² at 3.16–3.62 Å", "structure": {"cell_A": [[5.067, 7.018, 0.0], [-17.114, 7.018, 0.0], [0.0, 0.0, 56.0]], "symbols": "As Cd Sn As As Cd Sn As As Cd Sn As As Cd Sn As As Cd Sn As As Cd Sn As As Cd Sn As As Cd Sn As As Cd Sn As As Cd Sn As As Cd Sn As As Cd Sn As As Cd Sn As As Cd Sn As As Cd Sn As As Cd Sn As As Cd Sn As As Cd Sn As As Cd Sn As As Cd Sn As As Cd Sn As As Cd Sn As As Cd Sn As As Cd Sn As As Cd Sn As As Cd Sn As As Cd Sn As As Cd Sn As As Cd Sn As As Cd Sn As As Cd Sn As As Cd Sn As As Cd Sn As Se Rb Nd Se Se Rb Nd Se Se Rb Nd Se Se Rb Nd Se Se Rb Nd Se Se Rb Nd Se Se Rb Nd Se Se Rb Nd Se Se Rb Nd Se Se Rb Nd Se Se Rb Nd Se Se Rb Nd Se Se Rb Nd Se Se Rb Nd Se Se Rb Nd Se Se Rb Nd Se Se Rb Nd Se Se Rb Nd Se Se Rb Nd Se Se Rb Nd Se Se Rb Nd Se Se Rb Nd Se Se Rb Nd Se Se Rb Nd Se", "substrate_atoms": 132, "positions_from_the_learned_potential_A": [[-12.33, 6.3, 7.2], [-7.5, 10.86, 8.05], [-0.42, 0.18, 8.06], [-9.87, 9.73, 7.47], [-10.79, 13.2, 9.75], [-13.33, 6.98, 9.59], [-10.91, 10.57, 9.72], [-5.97, 9.63, 9.79], [-9.69, 9.68, 11.89], [-0.01, 0.01, 11.93], [-7.21, 10.52, 11.92], [-12.23, 6.13, 11.89], [-5.98, 9.63, 14.05], [-10.88, 10.53, 14.07], [-13.42, 7.02, 14.07], [-10.82, 13.18, 14.08], [-12.19, 6.16, 16.21], [-7.19, 10.53, 16.23], [-12.05, 14.04, 16.23], [-9.68, 9.63, 16.25], [-10.84, 13.14, 18.37], [-13.42, 7.02, 18.39], [-10.88, 10.53, 18.39], [-5.96, 9.67, 18.41], [-9.66, 9.67, 20.54], [-12.05, 14.04, 20.56], [-7.19, 10.53, 20.56], [-12.21, 6.13, 20.58], [-5.98, 9.63, 22.7], [-10.88, 10.53, 22.72], [-13.42, 7.02, 22.72], [-10.82, 13.18, 22.74], [-12.2, 6.16, 24.83], [-7.26, 10.57, 24.76], [-0.02, 0.02, 24.9], [-9.69, 9.64, 24.84], [-10.77, 13.11, 26.98], [-13.35, 6.94, 27.05], [-10.9, 10.51, 26.97], [-5.95, 9.63, 26.83], [-9.66, 9.75, 29.13], [-9.98, 7.14, 28.73], [-7.36, 10.8, 28.62], [-12.31, 6.18, 29.34], [2.46, 6.3, 7.2], [2.22, 3.85, 8.05], [-2.75, 7.2, 8.06], [-0.15, 2.71, 7.47], [-1.07, 6.18, 9.75], [1.46, 6.98, 9.59], [-1.19, 3.55, 9.72], [-13.37, 9.63, 9.79], [0.03, 2.66, 11.89], [-2.34, 7.03, 11.93], [2.51, 3.5, 11.92], [2.56, 6.13, 11.89], [-13.38, 9.63, 14.05], [-1.16, 3.51, 14.07], [1.37, 7.02, 14.07], [-1.1, 6.16, 14.08], [2.6, 6.16, 16.21], [-14.58, 10.53, 16.23], [-2.33, 7.02, 16.23], [0.04, 2.62, 16.25], [-1.12, 6.13, 18.37], [1.37, 7.02, 18.39], [-1.16, 3.51, 18.39], [-13.35, 9.67, 18.41], [0.06, 2.65, 20.54], [-2.33, 7.02, 20.56], [-14.58, 10.53, 20.56], [2.57, 6.13, 20.58], [-13.38, 9.63, 22.7], [-1.16, 3.51, 22.72], [1.37, 7.02, 22.72], [-1.1, 6.16, 22.74], [2.54, 6.21, 24.96], [2.48, 3.55, 24.86], [-2.24, 6.98, 24.97], [-0.03, 2.66, 24.98], [-1.13, 6.15, 27.29], [1.43, 6.99, 27.28], [-1.18, 3.48, 27.24], [-13.33, 9.57, 26.95], [0.18, 2.54, 29.31], [-11.89, 13.83, 29.21], [-14.48, 10.52, 29.07], [2.68, 6.06, 29.41], [-4.93, 6.3, 7.2], [-5.17, 3.85, 8.05], [-10.14, 7.2, 8.06], [-2.48, 9.73, 7.47], [-8.47, 6.18, 9.75], [-5.93, 6.98, 9.59], [-8.59, 3.55, 9.72], [-3.65, 2.62, 9.79], [-2.3, 9.68, 11.89], [-9.73, 7.03, 11.93], [-4.88, 3.5, 11.92], [-4.84, 6.13, 11.89], [-3.66, 2.62, 14.05], [-3.49, 10.53, 14.07], [-6.02, 7.02, 14.07], [-8.49, 6.16, 14.08], [-4.8, 6.16, 16.21], [-4.86, 3.51, 16.23], [-9.72, 7.02, 16.23], [-2.29, 9.63, 16.25], [-8.52, 6.13, 18.37], [-6.02, 7.02, 18.39], [-3.49, 10.53, 18.39], [-3.63, 2.65, 18.41], [-2.26, 9.67, 20.54], [-9.72, 7.02, 20.56], [-4.86, 3.51, 20.56], [-4.82, 6.13, 20.58], [-3.66, 2.62, 22.7], [-3.49, 10.53, 22.72], [-6.02, 7.02, 22.72], [-8.49, 6.16, 22.74], [-4.69, 6.05, 24.78], [-4.72, 3.38, 25.04], [-9.76, 7.05, 24.8], [-2.17, 9.6, 24.84], [-8.48, 6.16, 26.86], [-6.0, 6.99, 26.78], [-8.61, 3.57, 26.83], [-3.71, 2.67, 27.47], [-2.66, 9.91, 29.15], [-2.87, 7.27, 29.05], [-5.37, 3.98, 29.21], [-5.35, 6.52, 29.22], [1.58, 6.86, 48.8], [-9.04, 11.85, 48.76], [-0.7, 0.49, 48.39], [-12.34, 11.57, 48.34], [-0.62, 0.43, 45.47], [1.16, 7.15, 45.34], [-12.26, 11.51, 45.34], [-9.38, 12.1, 45.11], [-12.3, 11.55, 42.3], [-1.0, 0.69, 42.05], [-9.4, 12.09, 42.05], [0.78, 7.37, 41.81], [-9.47, 12.18, 39.08], [-12.75, 11.85, 38.83], [0.72, 7.46, 38.83], [-1.45, 0.98, 38.59], [0.68, 7.48, 35.89], [-9.93, 12.47, 35.5], [-1.53, 1.06, 35.58], [-13.18, 12.14, 35.24], [-1.77, 1.24, 32.66], [-2.17, 4.28, 31.37], [1.07, 1.82, 32.23], [-10.62, 12.99, 31.61], [-8.24, 8.61, 48.8], [-1.75, 6.59, 48.76], [-5.45, 9.26, 48.39], [-5.05, 6.3, 48.34], [-5.37, 9.2, 45.47], [-8.66, 8.91, 45.34], [-4.97, 6.25, 45.34], [-2.09, 6.83, 45.11], [-5.01, 6.29, 42.3], [-5.76, 9.47, 42.05], [-2.11, 6.83, 42.05], [-9.04, 9.13, 41.81], [-2.18, 6.92, 39.08], [-5.46, 6.58, 38.83], [-9.11, 9.21, 38.83], [-6.21, 9.75, 38.59], [-9.16, 9.25, 35.78], [-2.54, 7.14, 35.43], [-6.24, 9.8, 35.51], [-5.87, 6.86, 35.28], [-6.31, 9.84, 32.47], [-12.3, 6.17, 32.51], [-3.39, 10.39, 32.23], [-2.95, 7.47, 32.08], [-0.95, 3.35, 48.8], [-11.57, 8.34, 48.76], [1.84, 4.0, 48.39], [-14.87, 8.06, 48.34], [1.92, 3.94, 45.47], [-1.37, 3.64, 45.34], [-14.8, 8.0, 45.34], [-11.92, 8.59, 45.11], [-14.83, 8.05, 42.3], [1.53, 4.2, 42.05], [-11.94, 8.59, 42.05], [-1.75, 3.87, 41.81], [-12.0, 8.67, 39.08], [-15.29, 8.34, 38.83], [-1.82, 3.95, 38.83], [1.08, 4.49, 38.59], [-1.86, 3.97, 35.88], [-12.47, 8.97, 35.68], [1.01, 4.57, 35.59], [-15.7, 8.63, 35.22], [0.81, 4.71, 32.71], [0.29, 7.67, 31.3], [3.65, 5.36, 32.21], [-13.23, 9.49, 31.23], [-10.78, 5.1, 48.8], [-4.28, 3.08, 48.76], [-7.99, 5.75, 48.39], [-2.52, 9.81, 48.34], [-7.91, 5.69, 45.47], [-11.19, 5.4, 45.34], [-2.44, 9.75, 45.34], [-4.63, 3.32, 45.11], [-2.48, 9.8, 42.3], [-8.29, 5.96, 42.05], [-4.65, 3.32, 42.05], [-11.57, 5.62, 41.81], [-4.71, 3.41, 39.08], [-2.93, 10.09, 38.83], [-11.64, 5.7, 38.83], [-8.74, 6.25, 38.59], [-11.69, 5.73, 35.81], [-5.07, 3.62, 35.39], [-8.77, 6.3, 35.5], [-3.34, 10.39, 35.26], [-8.82, 6.34, 32.47], [-9.77, 9.68, 32.37], [-5.86, 6.89, 32.22], [-5.43, 3.85, 31.94]], "relaxed_positions_A": [[-12.33, 6.3, 7.2], [-7.5, 10.86, 8.05], [-0.42, 0.18, 8.06], [-9.87, 9.73, 7.47], [-10.79, 13.2, 9.75], [-13.33, 6.98, 9.59], [-10.91, 10.57, 9.72], [-5.97, 9.63, 9.79], [-9.69, 9.68, 11.89], [-0.01, 0.01, 11.93], [-7.21, 10.52, 11.92], [-12.23, 6.13, 11.89], [-5.98, 9.63, 14.05], [-10.88, 10.53, 14.07], [-13.42, 7.02, 14.07], [-10.82, 13.18, 14.08], [-12.19, 6.16, 16.21], [-7.19, 10.53, 16.23], [-12.05, 14.04, 16.23], [-9.68, 9.63, 16.25], [-10.84, 13.14, 18.37], [-13.42, 7.02, 18.39], [-10.88, 10.53, 18.39], [-5.96, 9.67, 18.41], [-9.66, 9.67, 20.54], [-12.05, 14.04, 20.56], [-7.19, 10.53, 20.56], [-12.21, 6.13, 20.58], [-5.98, 9.63, 22.7], [-10.88, 10.53, 22.72], [-13.42, 7.02, 22.72], [-10.82, 13.18, 22.74], [-12.19, 6.16, 24.82], [-7.28, 10.57, 24.77], [-0.02, 0.02, 24.91], [-9.71, 9.64, 24.85], [-10.78, 13.12, 26.98], [-13.35, 6.95, 27.05], [-10.9, 10.52, 26.98], [-5.95, 9.62, 26.83], [-9.66, 9.75, 29.14], [-10.0, 7.16, 28.74], [-7.34, 10.8, 28.62], [-12.32, 6.19, 29.34], [2.46, 6.3, 7.2], [2.22, 3.85, 8.05], [-2.75, 7.2, 8.06], [-0.15, 2.71, 7.47], [-1.07, 6.18, 9.75], [1.46, 6.98, 9.59], [-1.19, 3.55, 9.72], [-13.37, 9.63, 9.79], [0.03, 2.66, 11.89], [-2.34, 7.03, 11.93], [2.51, 3.5, 11.92], [2.56, 6.13, 11.89], [-13.38, 9.63, 14.05], [-1.16, 3.51, 14.07], [1.37, 7.02, 14.07], [-1.1, 6.16, 14.08], [2.6, 6.16, 16.21], [-14.58, 10.53, 16.23], [-2.33, 7.02, 16.23], [0.04, 2.62, 16.25], [-1.12, 6.13, 18.37], [1.37, 7.02, 18.39], [-1.16, 3.51, 18.39], [-13.35, 9.67, 18.41], [0.06, 2.65, 20.54], [-2.33, 7.02, 20.56], [-14.58, 10.53, 20.56], [2.57, 6.13, 20.58], [-13.38, 9.63, 22.7], [-1.16, 3.51, 22.72], [1.37, 7.02, 22.72], [-1.1, 6.16, 22.74], [2.54, 6.21, 24.95], [2.46, 3.55, 24.87], [-2.24, 6.98, 24.98], [-0.06, 2.66, 25.0], [-1.14, 6.15, 27.3], [1.44, 6.98, 27.29], [-1.19, 3.47, 27.28], [-13.33, 9.58, 26.97], [0.17, 2.54, 29.34], [-11.91, 13.84, 29.25], [-14.49, 10.53, 29.09], [2.67, 6.06, 29.44], [-4.93, 6.3, 7.2], [-5.17, 3.85, 8.05], [-10.14, 7.2, 8.06], [-2.48, 9.73, 7.47], [-8.47, 6.18, 9.75], [-5.93, 6.98, 9.59], [-8.59, 3.55, 9.72], [-3.65, 2.62, 9.79], [-2.3, 9.68, 11.89], [-9.73, 7.03, 11.93], [-4.88, 3.5, 11.92], [-4.84, 6.13, 11.89], [-3.66, 2.62, 14.05], [-3.49, 10.53, 14.07], [-6.02, 7.02, 14.07], [-8.49, 6.16, 14.08], [-4.8, 6.16, 16.21], [-4.86, 3.51, 16.23], [-9.72, 7.02, 16.23], [-2.29, 9.63, 16.25], [-8.52, 6.13, 18.37], [-6.02, 7.02, 18.39], [-3.49, 10.53, 18.39], [-3.63, 2.65, 18.41], [-2.26, 9.67, 20.54], [-9.72, 7.02, 20.56], [-4.86, 3.51, 20.56], [-4.82, 6.13, 20.58], [-3.66, 2.62, 22.7], [-3.49, 10.53, 22.72], [-6.02, 7.02, 22.72], [-8.49, 6.16, 22.74], [-4.68, 6.03, 24.77], [-4.72, 3.37, 25.07], [-9.76, 7.05, 24.81], [-2.19, 9.6, 24.86], [-8.49, 6.17, 26.87], [-5.99, 6.99, 26.76], [-8.61, 3.58, 26.85], [-3.73, 2.67, 27.5], [-2.68, 9.91, 29.18], [-2.9, 7.27, 29.07], [-5.4, 4.01, 29.26], [-5.39, 6.55, 29.23], [1.68, 6.79, 48.66], [-8.94, 11.79, 48.61], [-0.6, 0.43, 48.24], [-12.24, 11.5, 48.2], [-0.52, 0.37, 45.33], [1.26, 7.09, 45.19], [-12.17, 11.45, 45.19], [-9.29, 12.03, 44.96], [-12.2, 11.49, 42.15], [-0.91, 0.63, 41.91], [-9.31, 12.03, 41.91], [0.88, 7.31, 41.67], [-9.37, 12.12, 38.93], [-12.65, 11.78, 38.69], [0.81, 7.39, 38.69], [-1.35, 0.92, 38.45], [0.73, 7.45, 35.77], [-9.91, 12.45, 35.46], [-1.5, 1.04, 35.51], [-13.16, 12.13, 35.16], [-1.76, 1.23, 32.62], [-2.19, 4.3, 31.45], [1.05, 1.83, 32.26], [-10.65, 13.01, 31.65], [-8.15, 8.55, 48.66], [-1.65, 6.53, 48.61], [-5.36, 9.2, 48.24], [-4.95, 6.24, 48.2], [-5.28, 9.14, 45.33], [-8.56, 8.84, 45.19], [-4.88, 6.18, 45.19], [-2.0, 6.77, 44.96], [-4.91, 6.23, 42.15], [-5.66, 9.4, 41.91], [-2.02, 6.77, 41.91], [-8.94, 9.07, 41.67], [-2.08, 6.85, 38.93], [-5.36, 6.52, 38.69], [-9.01, 9.15, 38.69], [-6.11, 9.69, 38.45], [-9.11, 9.21, 35.7], [-2.52, 7.13, 35.4], [-6.21, 9.78, 35.45], [-5.86, 6.86, 35.2], [-6.31, 9.84, 32.41], [-12.31, 6.18, 32.49], [-3.42, 10.4, 32.23], [-2.99, 7.51, 32.08], [-0.86, 3.28, 48.66], [-11.47, 8.28, 48.61], [1.93, 3.94, 48.24], [-14.78, 8.0, 48.2], [2.01, 3.88, 45.33], [-1.27, 3.58, 45.19], [-14.7, 7.94, 45.19], [-11.82, 8.52, 44.96], [-14.74, 7.98, 42.15], [1.63, 4.14, 41.91], [-11.84, 8.52, 41.91], [-1.65, 3.8, 41.67], [-11.91, 8.61, 38.93], [-15.19, 8.27, 38.69], [-1.72, 3.88, 38.69], [1.18, 4.43, 38.45], [-1.81, 3.93, 35.77], [-12.43, 8.95, 35.6], [1.04, 4.56, 35.51], [-15.69, 8.62, 35.15], [0.82, 4.71, 32.67], [0.27, 7.69, 31.34], [3.64, 5.38, 32.22], [-13.28, 9.52, 31.25], [-10.68, 5.04, 48.66], [-4.18, 3.02, 48.61], [-7.89, 5.69, 48.24], [-2.42, 9.75, 48.2], [-7.81, 5.63, 45.33], [-11.1, 5.33, 45.19], [-2.34, 9.69, 45.19], [-4.53, 3.26, 44.96], [-2.38, 9.74, 42.15], [-8.2, 5.89, 41.91], [-4.55, 3.26, 41.91], [-11.48, 5.56, 41.67], [-4.62, 3.34, 38.93], [-2.83, 10.03, 38.69], [-11.54, 5.64, 38.69], [-8.64, 6.18, 38.45], [-11.64, 5.69, 35.73], [-5.05, 3.6, 35.37], [-8.74, 6.28, 35.43], [-3.33, 10.38, 35.17], [-8.81, 6.33, 32.42], [-9.79, 9.68, 32.36], [-5.89, 6.93, 32.23], [-5.48, 3.89, 31.98]], "largest_force_eV_per_A": 0.028}, "notes_on_the_results": {"warnings": ["r²SCAN inverts CdSnAs₂'s bands, at least with spin–orbit coupling, so its shifts are those of its p and s levels at Γ, which were told apart once beforehand. Its edges are less sure for that.", "In the slab of RbNdSe₂, the elements' potentials have shifted from the bulk's by amounts that differ by 0.30 eV, and their mean places its edges."]}, "run_times": ["structure search with the learned potential PET-MAD and D3 (228 atoms): 447 s on 16 vCPUs (AMD EPYC).", "r²SCAN+rVV10 potentials and edges of a bulk crystal in our DFT code, 2 runs (4 to 8 atoms): 5 to 7 s each on 16 vCPUs (AMD EPYC).", "HSE06 band edges of a bulk crystal in our DFT code (8 atoms): 13 s on 16 vCPUs (AMD EPYC).", "HSE06 band edges of a bulk crystal in our DFT code (4 atoms): 32 s on 16 vCPUs (AMD EPYC).", "r²SCAN+rVV10 relaxation of a slab in our DFT code, 3 runs (96 to 228 atoms): 443 to 1,823 s each on 16 vCPUs (AMD EPYC, Intel Xeon).", "r²SCAN+rVV10 single point of a slab in our DFT code (228 atoms): 1,264 s on 60 vCPUs (Intel Xeon).", "r²SCAN+rVV10 single point of a slab in our DFT code, 2 runs (96 to 132 atoms): 159 to 579 s each on 16 vCPUs (Intel Xeon)."]}